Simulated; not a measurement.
{"material": "amorphous SiO₂ on Si(111), slab 2 of 3", "what": "A dielectric film's permittivity, and the inverse capacitance of its ideal interface, calculated in r²SCAN+rVV10", "check_against_measurements": "Neither the interface capacitance nor the permittivity was checked against measurements on such a channel. On six capacitors the same method's interface capacitance failed its check, doing worse than guessing. So it is only this model interface's, and shouldn't be taken for a real device's.", "starting_cell": "A slab has 20 Å of the channel, at r²SCAN's lattice from VASP, under 13 Å of the insulator, in a cell of 51 Å² with vacuum on both sides. Hydrogen closes the channel's back, and one of its deep planes is held. The film is one small network of tetrahedra, which stands in for the glass but repeats with the cell. Its own bonds all join a cation to an anion, hydrogen closes its top, and the interface is abrupt, with no interlayer. By our own rule, the channel's 4 cut bonds go to the film's anions. 16 networks were annealed by switching bonds under a model of springs. The learned potential PET-MAD relaxed 12 of low energy, of which 12 kept their bonds. r²SCAN in our DFT code (PAW, 500 eV) relaxed the lowest 3 of those to 0.04 eV/Å. The runs that made it aren't among those below.", "relaxation": "r²SCAN+rVV10 in our DFT code relaxed that cell again, to 0.01 eV/Å, on r²SCAN's lattice, at which it leaves the channel in slight tension (about 0.6% in Ge), with no spin and with only its lowest 3 Å held. No atom moved more than 0.27 Å. It wasn't searched for unstable modes.", "warnings": ["The channel is only about 2 to 3 nm thick, so it is a quantum well and not a wafer's inversion layer. The inverse capacitance includes the carriers' depth in it, and so depends on its thickness, on their sign and density, and on whether the interface holds them. In many such cells they spread through the whole well.", "The k-mesh is too coarse to resolve the subbands away from Γ, or any other valleys, and there is no spin–orbit coupling. Neither effect was tested.", "So small a cell of a glass gives only rough values."], "definitions": "The permittivity is along the film's normal. For a film of thickness t, 1/C per area is t/(ε ε₀) plus this one interface's inverse capacitance, and a capacitor's other interface adds its own. t counts from an arbitrary plane between the two sides, at the height 28.33 Å in the structure below, and each Å by which that plane is moved into the film adds 11.29/ε m²/F. A negative value only means that the film acts thinner than t. The added oxide thickness is the same quantity in Å of SiO₂. The channel's quantum capacitance is left out, and is a further term in series, which can be far larger.", "with_relaxed_ions": {"method": "r²SCAN+rVV10, on 4×4 k-points with 0.026 eV of Fermi–Dirac smearing. A charged sheet over the film draws in 3×10¹² holes per cm², and the values come from a straight line through the potential's change in the film. The ions relax in its field, at 0 K, with the film free along its normal and in shear but clamped in its plane. Constant forces cancel those that the first relaxation left.", "program": "Our DFT code (PAW, 500 eV)", "known_error": "The inverse capacitance depends on the model by several m²/F. Two of CaF₂ on Si(111), with 20 and 30 Å of Si, differ by 3.2. Four of SiO₂ on Si(001), with different bonding, were nearly 5 apart in a trial, which missed our bar of 2.9. The permittivity's error is unknown here. In thicker, unstrained crystalline films on metals it was a median of 4% from measurements, but four of five above 30 were 18 to 110% too high.", "warnings": ["Some of these results are doubtful; see the notes after them."], "why_null": "The film is too thin or uneven for one permittivity, which varies by 4% in its middle.", "errors_from_the_lines_bend_and_any_leak_alone": {"permittivity": 0.2, "inverse_capacitance_m2_per_F": 0.8}, "static_permittivity": null, "inverse_interface_capacitance_m2_per_F": 5.1, "added_oxide_thickness_A": 1.8, "notes_on_the_results": {"warnings": ["The gate stack's results may be inaccurate because the permittivity varies by 4.3% near the middle of the film. Use a thicker film of one material."]}}, "with_frozen_ions": {"method": "r²SCAN+rVV10, on 4×4 k-points with 0.026 eV of Fermi–Dirac smearing. A charged sheet over the film draws in 3×10¹² holes per cm², and the values come from a straight line through the potential's change in the film. The ions are frozen.", "program": "Our DFT code (PAW, 500 eV)", "known_error": "The inverse capacitance depends on the model by several m²/F. Two of CaF₂ on Si(111), with 20 and 30 Å of Si, differ by 3.2. Four of SiO₂ on Si(001), with different bonding, were nearly 5 apart in a trial, which missed our bar of 2.9. The permittivity's error is unknown here. In thicker, unstrained crystalline films on metals it was 5% too high on average.", "warnings": ["Some of these results are doubtful; see the notes after them."], "errors_from_the_lines_bend_and_any_leak_alone": {"permittivity": 0.03, "inverse_capacitance_m2_per_F": 0.5}, "electronic_permittivity": 2.36, "inverse_interface_capacitance_m2_per_F": 4.6, "added_oxide_thickness_A": 1.6, "notes_on_the_results": {"warnings": ["The gate stack's results may be inaccurate because the permittivity varies by 1.4% near the middle of the film. Use a thicker film of one material."]}}, "structure": {"about": "As relaxed above.", "cell_in_the_plane_A": [[7.693, 0.0], [3.847, 6.662]], "symbols": "Si Si Si Si Si Si Si Si Si Si Si Si Si Si Si Si Si Si Si Si Si Si Si Si Si Si Si Si Si Si Si Si Si Si Si Si Si Si Si Si Si Si Si Si Si Si Si Si Si Si Si Si Si Si Si Si H H H H Si Si Si Si Si Si Si Si Si Si Si Si Si Si Si Si Si O O O O O O O O O O O O O O O O O O O O O O O O O O O O O O O O O O H H H H", "positions_A": "1.98 3.19 27.58; 5.75 3.33 27.45; 3.80 0.11 27.57; 7.66 0.00 27.58; 5.76 5.58 26.80; 9.56 5.50 26.97; 7.69 2.20 26.76; 3.87 2.23 26.58; 5.75 5.56 24.43; 9.57 5.52 24.55; 7.68 2.21 24.41; 3.83 2.22 24.28; 1.89 1.09 23.60; 3.81 4.47 23.65; 5.77 1.06 23.64; 7.67 4.44 23.66; 1.89 1.10 21.25; 3.82 4.45 21.29; 5.76 1.08 21.29; 7.67 4.44 21.31; 9.59 3.33 20.51; 5.74 3.32 20.54; 7.67 6.65 20.50; 11.52 6.65 20.46; 9.59 3.32 18.15; 5.75 3.32 18.18; 7.67 6.65 18.15; -0.02 -0.01 18.12; 5.75 5.53 17.37; 9.59 5.54 17.36; 7.67 2.22 17.37; 3.83 2.21 17.38; 5.75 5.54 15.01; 9.59 5.54 15.01; 7.67 2.21 15.01; 3.83 2.21 15.02; 1.90 1.10 14.24; 3.82 4.43 14.23; 5.75 1.10 14.23; 7.67 4.43 14.22; 1.90 1.10 11.88; 3.82 4.43 11.88; 5.75 1.10 11.88; 7.67 4.43 11.87; 1.90 3.32 11.09; 5.75 3.32 11.09; 3.82 -0.01 11.09; -0.02 -0.01 11.10; 1.90 3.32 8.74; 5.75 3.32 8.74; 3.82 -0.01 8.74; -0.02 -0.01 8.74; 5.75 5.54 7.98; 9.59 5.54 7.98; 7.67 2.21 7.98; 3.82 2.21 7.98; 5.74 5.54 6.49; 9.59 5.54 6.49; 7.67 2.21 6.48; 3.82 2.21 6.48; 4.25 3.03 41.91; 7.14 3.55 41.38; 1.53 1.87 34.38; 7.34 0.45 40.94; 3.19 4.34 35.15; 5.27 3.45 30.63; 7.07 1.75 36.70; 9.02 5.21 39.57; 1.37 0.30 38.57; 9.82 5.83 32.63; 7.34 6.22 34.15; 5.38 4.13 37.16; 3.25 2.71 39.04; 8.90 6.22 36.68; 2.92 1.65 30.10; 7.76 3.82 32.44; 4.37 6.52 30.72; 8.52 2.57 33.12; 8.06 1.55 35.45; 5.60 3.93 41.73; 5.65 1.04 36.41; 8.93 4.76 31.76; 5.63 3.22 29.08; 2.19 2.78 29.18; 3.07 5.05 33.71; 2.23 0.51 33.89; 3.83 2.34 40.50; 2.58 1.37 38.43; 5.60 5.58 37.84; 4.83 6.67 40.11; 7.72 4.69 40.38; 3.64 0.50 29.18; 4.43 3.21 38.07; 4.82 4.98 30.89; 7.73 0.98 37.94; 2.66 2.82 35.04; 4.87 0.08 33.43; 4.71 4.33 35.69; 6.79 3.33 36.99; 6.96 0.08 31.72; 7.68 0.11 29.22; 9.88 3.90 39.18; 8.54 5.97 38.22; 4.05 2.40 31.00; 1.78 0.87 30.97; 7.13 2.06 40.72; 9.98 5.11 36.24; 7.03 4.74 33.55; 7.57 6.10 35.75; 6.64 3.21 31.45; 9.90 6.26 40.45; 7.56 0.17 42.36; 7.96 3.54 42.60; 4.50 1.94 42.88; 3.18 3.94 42.36"}, "run_times": ["r²SCAN+rVV10 relaxation of the stack in our DFT code (115 atoms): 301 s on 16 vCPUs (AMD EPYC).", "r²SCAN+rVV10 gating of the stack with frozen ions in our DFT code (115 atoms): 349 s on 16 vCPUs (AMD EPYC).", "r²SCAN+rVV10 gating of the stack with relaxed ions in our DFT code (115 atoms): 654 s on 32 vCPUs (AMD EPYC)."]}